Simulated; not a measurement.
{"film": "amorphous In–Ga–Zn oxide (In:Ga:Zn = 3:1:2)", "defect": "one added F", "series": "Added F atoms in amorphous In–Ga–Zn oxide (In:Ga:Zn = 3:1:2), from site to site", "method": "Plane-wave PAW DFT in our DFT code, at the one k-point (¼, ¼, ¼) and at the film's own fixed lattice. r²SCAN found the structures, with the middle of a smooth cutoff at 330 eV in the searches and then at 540 eV. HSE06, DD-PBE0 and HISS are single points at those structures, at 510 eV. DD-PBE0 has 1/ε∞ = 0.26 of exact exchange, by the film's calculated ε∞, and HISS is a double range-separated hybrid. An even number of electrons was relaxed without spin, and then tested for a lower magnetic state in r²SCAN, but not in the hybrids. \"HSE06, relaxed\" is no single point, but has each structure converged again in HSE06. At each charge DFT relaxed starting structures about the site. Where a first round of those gave a form of the wanted sort, with an even number of electrons, a learned potential proposed more. The lowest form of that sort was taken, which needn't be the lowest in the cell. Where hops were searched, it then settled, step by step, into any lower minimum that it reaches with its charge kept, either over less than 0.2 eV or, if that minimum is no hop away, by a way no higher than its lowest hop. The film wasn't annealed about it. Only the ion F⁻ was searched, between the film's atoms or in the place of an O that it pushes out. The first starts lay within about 3.5 Å of the chosen O, and were followed wherever they relaxed to. A hop moves the defect by over 1.5 Å, or changes which anions are bonded to each other. It keeps its charge all the way, and in r²SCAN has a barrier back of at least 0.15 eV. Ways on which the charge leaves for a band weren't aimed at, and don't count. A move of under 2.5 Å counts only if the ion both loses a metal and gains one. Changing places with an O was hardly searched. A hop may only cross the void that it's in, and leaving that can take several times as much, so the lowest doesn't show how mobile it is. A hop's barrier is r²SCAN's highest saddle over the start, with no zero-point energy or correction for images. Where it has several, those within 0.1 eV of that one were tested too, and some lower ones, as where its prefactor is large. Its rate adds the waiting time over any of them that lengthens the wait by a quarter or more in some method. An untested one may still be the slowest. A rate is along that one way, and counts no time in any minimum but the start. A hop's end may fall further. A single hop may be undone, so these aren't the activation energies of diffusion. Climbing-image nudged elastic bands (NEBs) ran towards the likeliest neighbouring minima. A saddle was sought at each hump, and any that converged was relaxed down both sides, until saddles, or NEBs with no hump, joined the two ends, or a few rounds had run. The lowest hops found are given, with each sort of end in turn. Rates are from harmonic transition-state theory with quantum modes and no thermal expansion, times Skodje and Truhlar's tunnelling factor for a parabolic barrier. A prefactor is one saddle's rate divided by exp(−barrier/kT), so it includes the zero-point energy, which the barrier leaves out. Every method's rate has r²SCAN's prefactor, in which any other mode within 15 cm⁻¹ of zero counts as 15. The modes are the whole cell's, at the lower cutoff. Structures and charges are r²SCAN's. A way that was still unjoined after a few rounds of NEBs was dropped, unless those put it under every joined hop, in which case more were run. In, Ga and Zn count as bonded to O, F or N within 2.65, 2.35 and 2.5 Å, and to Cl within 0.35 more. Two anions are bonded within 2.1 Å, or 2.3 with Cl. A metal's count of O leaves out an added O₂. Its bond to O is broken or made if it passes that length by 0.15 Å on both sides.", "film's_making": "The film is modelled by 7 cubic, periodic and stoichiometric cells of 168 atoms, with no surface and no hydrogen of their own. A learned potential cooled each from a melt, at 10 K/ps from 1,900 to 700 K, at no pressure. 1 more of this film's cells was dropped for beginning to crystallise. r²SCAN relaxed the cells to zero pressure, though a cube keeps a shear stress of about 1 GPa, and aged them: it put a vacancy (neutral, and +2) or a proton at each O, or a hydride beside each metal atom, relaxed, undid that and relaxed again, and kept any form that was over 0.04 eV lower with no O–O or metal–metal bond. A wider search can still find lower ones. A sputtered or ALD film isn't made so, and its structure may differ.", "known_errors": "At 14 sites of seven such defects in two compositions, r²SCAN's search was repeated with about twice the starts and paths. Two, of F and Cl in an O's place, found lower starts and hadn't ended. Of the others' 14 lowest barriers, eight stayed within 0.05 eV, and six fell, by 3 to 23%, so a lower hop is often missed. Converged again in cells four times as large, in r²SCAN at the lower cutoff, 13 barriers moved by 0.06 eV (root mean square; 4% of their mean), and one of them by about 20%. Another, which moves 26 atoms, didn't converge there. At the same structures, 94 r²SCAN barriers, none of them O₂'s, differed in VASP by 0.05 eV (root mean square; 4% of their mean), and the oxide ion's by 9%. Against the RPA at the same structures, 131 barriers of F, Cl, N₂ and the oxide ion differed by 8% in r²SCAN, 4% in HSE06, 5% in DD-PBE0 and 14% in HISS (root mean squares, over their mean of 1.3 eV). These defects' prefactors weren't tested, and nor was the harmonic approximation.", "lab_check": "We know of no measured barrier or rate that is surely this defect's, so these values are unchecked.", "cell": {"atoms": "In36 Ga12 Zn24 O96", "side_Å": 12.89, "film's_density_g/cm³": 6.19}, "site": "cell 7, site 103, an O that was chosen at random, apart from its cell's others", "charges": [{"charge": "−1", "start": {"it_is": "a fluoride ion", "its_anions": [{"atom": "F", "its_metals_(and_how_many_O_each_has)": "Zn at 1.96 Å (3 O), In at 2.20 Å (5 O), In at 2.54 Å (6 O)", "Bader_charge_e": -0.81}]}, "search": "21 relaxations at neighbouring places, 24 NEBs and 24 saddles, some of which may be the same", "hops": [{"hop": "F moves to another place", "its_move_Å": 4.15, "its_metals": {"kept": "none", "lost": "In2Zn", "gained": "In3Zn"}, "saddles_on_the_way": 1, "film's_change": {"furthest_move": "F by 4.15 Å", "move_over_0.5_Å": "1 F, 5 O and 1 In", "bonds_broken": "1 In–O", "bonds_made": "1 In–O and 1 Zn–O"}, "saddle": {"its_unstable_mode_moves_most": "F", "its_anions": [{"atom": "F", "its_metals_(and_how_many_O_each_has)": "In at 2.13 Å (5 O), Zn at 2.33 Å (4 O), Zn at 2.42 Å (3 O), In at 2.55 Å (5 O)", "Bader_charge_e": -0.82}], "atoms_within_3.5_Å_of_the_moving_F_xyz": "F 0.00 0.00 0.00; In -1.68 -0.74 1.09; Zn 1.71 0.95 -1.26; Zn 1.39 -1.97 -0.17; O 2.44 -0.33 0.00; O -0.13 1.11 -2.19; O -0.15 -2.38 0.90; In -0.76 2.36 -0.57; O -2.07 1.33 0.66; In -1.23 -0.58 -2.46; Zn 2.15 0.44 1.87; O -2.30 -1.56 -0.83; O 1.28 2.63 -0.46; O 0.94 1.85 2.30; O -0.90 -0.65 3.01; Zn 0.90 -2.24 2.53", "imaginary_wavenumber_cm⁻¹": 96}, "end": {"it_is": "a fluoride ion", "its_anions": [{"atom": "F", "its_metals_(and_how_many_O_each_has)": "Zn at 2.20 Å (4 O), In at 2.20 Å (5 O), In at 2.38 Å (5 O), In at 2.46 Å (5 O)", "Bader_charge_e": -0.81}]}, "end_over_the_start_eV": {"r²SCAN": 0.95, "HSE06": 0.82, "DD-PBE0": 0.81, "HISS": 0.66, "HSE06, relaxed": 0.83}, "barrier_eV": {"r²SCAN": 1.23, "HSE06": 1.27, "DD-PBE0": 1.28, "HISS": 1.37, "HSE06, relaxed": 1.28}, "barrier's_range_across_methods": {"eV": 0.14, "percent_of_their_mean": 11}, "zero-point_change_eV": 0.0, "rates": {"100 °C": {"prefactor_THz": 1.9, "log10_of_the_rate_per_second": {"r²SCAN": -4.3, "HSE06": -4.9, "DD-PBE0": -5.0, "HISS": -6.2, "HSE06, relaxed": -5.0}, "range_in_decades": 1.9}, "250 °C": {"prefactor_THz": 1.9, "log10_of_the_rate_per_second": {"r²SCAN": 0.4, "HSE06": 0.0, "DD-PBE0": 0.0, "HISS": -0.9, "HSE06, relaxed": 0.0}, "range_in_decades": 1.3}, "400 °C": {"prefactor_THz": 1.9, "log10_of_the_rate_per_second": {"r²SCAN": 3.1, "HSE06": 2.8, "DD-PBE0": 2.7, "HISS": 2.0, "HSE06, relaxed": 2.7}, "range_in_decades": 1.0}}}, {"hop": "F moves to another place", "its_move_Å": 3.01, "its_metals": {"kept": "In", "lost": "InZn", "gained": "GaZn"}, "saddles_on_the_way": 1, "film's_change": {"furthest_move": "F by 3.01 Å", "move_over_0.5_Å": "1 F and 2 O", "bonds_broken": "1 In–O and 1 Zn–O", "bonds_made": "1 In–O and 1 Zn–O"}, "saddle": {"its_unstable_mode_moves_most": "F", "its_anions": [{"atom": "F", "its_metals_(and_how_many_O_each_has)": "Zn at 1.99 Å (4 O), In at 2.05 Å (4 O)", "Bader_charge_e": -0.78}], "atoms_within_3.5_Å_of_the_moving_F_xyz": "F 0.00 0.00 0.00; Zn -1.71 -0.98 0.21; In 0.19 1.30 -1.57; O 2.17 0.95 -0.56; O -0.86 -1.35 1.93; O -2.49 0.81 -0.29; Zn 2.57 -0.38 0.82; O 0.24 -2.01 -2.09; Ga 0.97 -2.85 -0.68; O 1.94 -2.29 0.76; O -1.11 0.48 -3.00; Zn 0.67 1.17 3.04; O -0.77 3.08 -0.98; O 2.03 -0.04 2.64; In -2.15 2.41 0.90; Zn 0.65 -2.35 2.43", "imaginary_wavenumber_cm⁻¹": 120}, "end": {"it_is": "a fluoride ion", "its_anions": [{"atom": "F", "its_metals_(and_how_many_O_each_has)": "Zn at 2.06 Å (5 O), Ga at 2.09 Å (4 O), In at 2.16 Å (5 O)", "Bader_charge_e": -0.8}]}, "end_over_the_start_eV": {"r²SCAN": 0.9, "HSE06": 0.87, "DD-PBE0": 0.87, "HISS": 0.9, "HSE06, relaxed": 0.86}, "barrier_eV": {"r²SCAN": 1.65, "HSE06": 1.49, "DD-PBE0": 1.49, "HISS": 1.38, "HSE06, relaxed": 1.49}, "barrier's_range_across_methods": {"eV": 0.27, "percent_of_their_mean": 18}, "zero-point_change_eV": 0.07, "rates": {"100 °C": {"prefactor_THz": 0.21, "log10_of_the_rate_per_second": {"r²SCAN": -10.9, "HSE06": -8.9, "DD-PBE0": -8.8, "HISS": -7.4, "HSE06, relaxed": -8.8}, "range_in_decades": 3.6}, "250 °C": {"prefactor_THz": 0.3, "log10_of_the_rate_per_second": {"r²SCAN": -4.4, "HSE06": -2.9, "DD-PBE0": -2.9, "HISS": -1.8, "HSE06, relaxed": -2.9}, "range_in_decades": 2.6}, "400 °C": {"prefactor_THz": 0.35, "log10_of_the_rate_per_second": {"r²SCAN": -0.8, "HSE06": 0.4, "DD-PBE0": 0.4, "HISS": 1.2, "HSE06, relaxed": 0.4}, "range_in_decades": 2.0}}}], "barriers_of_the_other_hops_that_were_found,_in_r²SCAN_at_the_lower_cutoff_eV": [1.65, 1.77, 2.25]}], "note_on_the_runs": "A run of rough relaxations has up to four, with the time of all and the steps of the longest.", "run_times": ["rough r²SCAN relaxations of a search, in our DFT code, 6 runs (169 atoms): 159 to 1,608 s each on 4 vCPUs (AMD EPYC, Intel Xeon).", "rough r²SCAN bands, with their saddles and descents, in our DFT code, 24 runs (169 atoms): 617 to 7,570 s each on 4 vCPUs (AMD EPYC, Intel Xeon).", "r²SCAN saddle search and single point, in our DFT code, 2 runs (169 atoms): 274 to 733 s each on 8 vCPUs (Intel Xeon).", "single points in HSE06, DD-PBE0, HISS, with the search for lower states, in our DFT code, 4 runs (169 atoms): 43 to 67 s each on one H100.", "HSE06 saddle search and single point, in our DFT code, 2 runs (169 atoms): 32 to 42 s each on one H100.", "r²SCAN relaxation and single point, in our DFT code, 2 runs (169 atoms): 533 to 546 s each on 8 vCPUs (Intel Xeon).", "HSE06 relaxation and single point, in our DFT code, 2 runs (169 atoms): 29 to 32 s each on one H100.", "the whole cell's rough r²SCAN force constants, by finite differences, in our DFT code, 3 runs (169 atoms): 205 to 239 s each on one H100."]}